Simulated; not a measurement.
{"subject": "a clean grain boundary", "material": "ZrN (rock salt)", "boundary": "Σ17 (223)[1-10] symmetric tilt boundary", "method": "Plane-wave PAW DFT in our DFT code, at 0 K, without vibrations or spin–orbit coupling. The cell is a periodic bicrystal of 88 atoms, with two equivalent boundaries about 13 Å apart. r²SCAN relaxed its atoms (to 0.01 eV/Å, from a shaken start in place of the program's test for saddles) and its third vector, with the other two held at r²SCAN's bulk lattice. The boundary's energy is the bicrystal's excess over the perfect crystal, on the same k-points in the plane. The work of separation is the energy to part one boundary into two faces in the same repeat, so it has no plastic work and no larger reconstruction. The faces are as the cut leaves them, and may keep part of the boundary. r²SCAN relaxed the faces on a coarser mesh, and their energy is on the bicrystal's. The values in PBEsol and RPBE are single points on r²SCAN's structures, scaled evenly to each method's own bulk volume. The bicrystal's mesh has 80 k-points, a Gaussian smearing of 0.15 eV is extrapolated to none, and the smooth cutoff's middle is 510 eV in r²SCAN, 480 eV in PBEsol and 480 eV in RPBE. The search for lower electronic states was on for these energies.", "search": "Potentials only proposed the structures. 3,433 trials, many with annealing, varied the grains' slide and the boundary's number of atoms, in repeats of up to 2 coincidence cells, at the crystal's own composition. Most ran on the learned potential NEP89, and the learned potential PET-MAD ranked the best. The first two searches, which were independent, did not end on the same energy. r²SCAN relaxed 4 candidates, and this is the lowest that ended soundly, or the simplest within 0.003 J/m² plus 0.7% of it. The cut is the weakest that the potential found among 73 flat and wavy ones.", "lab_check": "Our energies of conducting compounds' boundaries have no lab check, as we found no usable measurement.", "our_tests": "These are of samples from all our crystals. Of 62 boundaries searched again, about three times as long and from other seeds, 4 fell by 3 to 5% in energy and no other by over 1%. In 30, grains 1.7 times as thick changed the energy by 1.3% on average (at most 6.5%), and the excess volume by 0.03 Å (10% of its mean). Relaxing 13 again, with no symmetry and the program's own tolerances and test for saddles, left 12 within 0.5%, while one grain of the other transformed. On six, VASP's r²SCAN was within 3% of our DFT code's in the work of separation, and in the energy within 4%, or 0.003 J/m² for a twin of 0.02.", "doubts": ["Its work of separation is an upper bound, as a larger repeat or a further search may find a weaker cut."], "geometry": {"relation": "The upper grain is the lower one turned by 180° about the boundary's normal.", "disorientation_deg": 61.9, "lower_grain's_directions": {"x": "[1-10]", "y": "[33-4]"}, "r²SCAN_lattice_constants_A": [4.586, 4.586, 4.586], "in_series": ["symmetric tilt about [1-10], at 86.6° (the tilt angle, which is 0° on (001))"]}, "boundary_energy_J_m2": {"r²SCAN": 1.982, "PBEsol": 2.283, "RPBE": 1.851}, "work_of_separation_J_m2": {"r²SCAN": 3.54, "PBEsol": 3.78, "RPBE": 2.79}, "agreement": "The methods agree on the sign of the boundary's energy, and span 22% of r²SCAN's value. The methods agree on the sign of the work of separation, and span 28% of r²SCAN's value.", "r²SCAN_plain_faces": {"about": "r²SCAN relaxed the perfect crystal's slab, 14 Å thick or more and in its smallest repeat, at the flat cut on this plane that the potential found weakest. Where the grains' planes differ, it's the mean of their two slabs. The work to those faces is the work of that cleaving less the boundary's energy.", "work_of_cleaving_the_perfect_crystal_J_m2": 5.31, "work_of_separation_to_those_faces_J_m2": 3.33}, "r²SCAN_form": {"about": "A bond joins unlike atoms within 2.87 Å, so any between like atoms go uncounted. An atom is disturbed if its nearest shells, of twelve or more atoms, lie, as a root mean square, over a tenth of the shortest bond from their places in either grain. A hole's radius is the distance from its middle to the nearest nucleus. Counts are for one boundary.", "excess_volume_A3_per_A2": 0.48, "repeat_in_coincidence_cells": 1, "repeat's_area_A2": 43.4, "the_boundary's_plane_is": "a glide plane", "disturbed_atoms_per_nm2": 55.4, "net_bonds_missing_per_nm2": 9.2, "bonds_cut_in_separation_per_nm2": 23.1, "shortest_distances_A": {"bicrystal": {"N–N": 2.66, "N–Zr": 2.08, "Zr–Zr": 3.01}, "bulk": {"N–N": 3.24, "N–Zr": 2.29, "Zr–Zr": 3.24}}, "roomiest_hole's_radius_A": {"bicrystal": 2.34, "bulk": 1.99}}, "r²SCAN_sites": {"about": "The 12 most disturbed of the boundary's unlike sites, and then the bulk's.", "columns": ["element", "height_over_the_boundary_A", "in_each_repeat", "bonds", "shortest_bond_A", "mean_bond_A", "voronoi_volume_A3", "bader_charge_e"], "rows": [["N", 0.24, 2, 5, 2.08, 2.3, 13.4, -1.69], ["N", 0.58, 2, 6, 2.22, 2.31, 12.4, -1.93], ["Zr", 1.67, 2, 6, 2.26, 2.32, 12.8, 1.79], ["Zr", 2.1, 2, 5, 2.32, 2.34, 15.5, 1.42], ["N", 1.88, 2, 5, 2.1, 2.21, 12.1, -1.79], ["Zr", 0.9, 2, 5, 2.08, 2.36, 15.7, 1.62], ["Zr", 0.64, 2, 6, 2.1, 2.23, 11.1, 2.1], ["Zr", 2.53, 2, 6, 2.2, 2.39, 14.3, 1.79], ["N", 2.86, 2, 6, 2.21, 2.29, 11.8, -1.9], ["N", 3.36, 2, 6, 2.22, 2.29, 11.9, -1.92], ["N", 3.8, 2, 6, 2.27, 2.32, 12.4, -1.97], ["N", 2.22, 2, 6, 2.26, 2.32, 12.5, -1.92], ["Zr", "bulk", null, 6, 2.29, 2.29, 12.1, 1.98], ["N", "bulk", null, 6, 2.29, 2.29, 12.1, -1.98]]}, "r²SCAN_other_forms": [{"repeat_in_coincidence_cells": 2, "boundary_energy_J_m2": 2.222, "excess_volume_A3_per_A2": 0.55}, {"repeat_in_coincidence_cells": 1, "boundary_energy_J_m2": 2.243, "excess_volume_A3_per_A2": 0.42}], "r²SCAN_structure": {"about": "The relaxed bicrystal, in Cartesian Å. One boundary lies at z = 12.71, and the other at about 0.", "cell": [[3.243, 0.0, 0.0], [0.0, 13.37, 0.0], [0.0, 0.0, 25.427]], "atoms": ["N 1.62 7.46 0.24", "N 0.00 4.66 0.58", "Zr 0.00 12.24 0.64", "Zr 1.62 9.43 0.90", "Zr 0.00 6.79 1.67", "N 1.62 13.25 1.88", "Zr 1.62 4.02 2.10", "N 0.00 10.62 2.22", "Zr 0.00 1.21 2.53", "N 1.62 7.93 2.86", "N 0.00 5.15 3.36", "Zr 1.62 11.77 3.38", "N 1.62 2.36 3.80", "Zr 0.00 9.06 3.86", "N 0.00 13.03 4.39", "Zr 1.62 6.30 4.41", "Zr 0.00 3.54 4.89", "N 1.62 10.21 4.97", "Zr 1.62 0.82 5.46", "N 0.00 7.42 5.54", "N 1.62 4.69 6.08", "Zr 0.00 11.38 6.11", "Zr 1.62 8.68 6.60", "N 0.00 1.99 6.64", "N 1.62 12.63 7.17", "Zr 0.00 5.87 7.25", "N 0.00 9.84 7.74", "Zr 1.62 3.15 7.82", "Zr 0.00 0.38 8.31", "N 1.62 7.03 8.32", "Zr 1.62 11.00 8.85", "N 0.00 4.33 8.91", "Zr 0.00 8.29 9.33", "N 1.62 1.54 9.35", "N 0.00 12.13 9.85", "Zr 1.62 5.47 10.18", "N 1.62 9.44 10.49", "Zr 0.00 2.67 10.61", "N 0.00 6.81 10.83", "Zr 1.62 13.27 11.05", "Zr 0.00 10.63 11.81", "Zr 1.62 7.81 12.07", "N 1.62 2.03 12.13", "N 0.00 12.60 12.47", "N 1.62 5.91 12.96", "N 0.00 8.71 13.29", "Zr 0.00 1.13 13.36", "Zr 1.62 3.94 13.61", "Zr 0.00 6.58 14.38", "N 1.62 0.12 14.60", "Zr 1.62 9.35 14.82", "N 0.00 2.75 14.93", "Zr 0.00 12.16 15.24", "N 1.62 5.44 15.58", "N 0.00 8.22 16.07", "Zr 1.62 1.60 16.09", "N 1.62 11.01 16.52", "Zr 0.00 4.31 16.58", "N 0.00 0.34 17.11", "Zr 1.62 7.07 17.12", "Zr 0.00 9.83 17.60", "N 1.62 3.16 17.69", "Zr 1.62 12.55 18.18", "N 0.00 5.95 18.26", "N 1.62 8.68 18.79", "Zr 0.00 1.99 18.82", "Zr 1.62 4.69 19.32", "N 0.00 11.38 19.35", "N 1.62 0.74 19.89", "Zr 0.00 7.50 19.96", "N 0.00 3.53 20.46", "Zr 1.62 10.22 20.54", "Zr 0.00 12.99 21.02", "N 1.62 6.34 21.03", "Zr 1.62 2.37 21.56", "N 0.00 9.04 21.62", "Zr 0.00 5.08 22.05", "N 1.62 11.83 22.07", "N 0.00 1.24 22.57", "Zr 1.62 7.90 22.90", "N 1.62 3.93 23.21", "Zr 0.00 10.70 23.32", "N 0.00 6.56 23.55", "Zr 1.62 0.10 23.76", "Zr 0.00 2.74 24.53", "Zr 1.62 5.56 24.78", "N 1.62 11.34 24.85", "N 0.00 0.77 25.19"]}, "notes_on_the_results": {"doubts": ["In r²SCAN, PBEsol and RPBE the cleaved cell is spin-polarised."]}, "run_times": ["search for the boundary's low forms, on the learned potential NEP89 (in LAMMPS) and the learned potential PET-MAD, 4 runs: 373 to 1,183 s each on 16 vCPUs (AMD EPYC, Intel Xeon).", "r²SCAN relaxation of the bulk, in our DFT code (2 atoms): 17 s on 16 vCPUs (AMD EPYC).", "r²SCAN relaxation of one form of the boundary, with single points of it and of the perfect crystal, in our DFT code, 3 runs (88 atoms): 247 to 717 s each on 16 vCPUs (AMD EPYC, Intel Xeon).", "r²SCAN relaxation of one form of the boundary, with single points of it and of the perfect crystal, in our DFT code (176 atoms): 443 s on 32 vCPUs (Intel Xeon).", "r²SCAN single points of the bicrystal and the perfect crystal, in our DFT code (46 atoms): 790 s on 16 vCPUs (Intel Xeon).", "search for the weakest cut, on the learned potential PET-MAD (88 atoms): 130 s on 16 vCPUs (AMD EPYC).", "r²SCAN relaxation and single point of the cleaved cell, in our DFT code, 2 runs (52 to 88 atoms): 84 to 189 s each on one H100.", "PBEsol relaxation of the bulk, in our DFT code (2 atoms): 16 s on 16 vCPUs (AMD EPYC).", "PBEsol single points of the bicrystal and the perfect crystal, in our DFT code (88 atoms): 33 s on one H100.", "PBEsol single point of the cleaved cell, in our DFT code (88 atoms): 26 s on one H100.", "RPBE relaxation of the bulk, in our DFT code (2 atoms): 15 s on 16 vCPUs (AMD EPYC).", "RPBE single points of the bicrystal and the perfect crystal, in our DFT code (88 atoms): 22 s on one H100.", "RPBE single point of the cleaved cell, in our DFT code (88 atoms): 27 s on one H100.", "r²SCAN single points of the bicrystal and the perfect crystal, in our DFT code, 2 runs (88 to 176 atoms): 33 to 98 s each on one H100.", "search for the perfect crystal's weakest flat cut, on the learned potential PET-MAD (52 atoms): 34 s on 8 vCPUs (AMD EPYC)."]}